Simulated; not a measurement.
{"property": "wetting of a surface by a metal: the energies of its first pseudomorphic layers", "metal": "Zn", "substrate": "Mo(110)", "series": ["Whole layers on Mo(110), by the metal", "Whole layers of Zn, by the substrate"], "slab": "The slab was cut from the bulk crystal, and its lowest 2 atoms are held. Its cell has 8 atoms.", "method": "Plane-wave PAW DFT, with a dipole correction, a 17×15 k-mesh and 0.15 eV of Gaussian smearing, from which the energies are extrapolated to none. r²SCAN+rVV10 (cutoff 450 eV) chose the structures. PBEsol (420 eV), rev-vdW-DF2 (420 eV) and RPBE (420 eV) relaxed those again wherever they give a value, with no wider search. Each of these has its own lattice constant. In the DFT code each final energy had a search for lower electronic states with collinear spins, which doesn't try every magnetic order. There is no spin–orbit, zero-point or thermal term, and no vibrations were calculated. The free atom is in each method's lowest state, which needn't be the real atom's.", "search": "Each layer has one atom in the face's smallest cell. It was relaxed from each deep hollow of the best stack so far. Each method then relaxed the best again from a shifted start with no symmetry, while the other places may be saddles. The buried layer began as the first, with its atom and the substrate's top one swapped. The face's smallest cell allows nothing with a longer period, such as a slightly denser or looser layer, a dislocation, a ripple, or an alloy or antiferromagnetic order within a layer, any of which could lie lower. The clean face is unreconstructed too, which favours wetting where the real one reconstructs.", "definitions": "A layer's energy is the best stack's with it less the best without it, for each atom, over the unstrained bulk metal. If the first is negative, a whole layer is lower than large islands on this bare surface, so the metal wets it in equilibrium. If it's positive, this pseudomorphic layer alone doesn't wet.", "known_errors": "This method missed our own mark against measurements. In r²SCAN+rVV10 the first layer's sign gave the observed growth in 29 of 35 pairs, and wrongly said 'wets' in 1 and 'does not wet' in 5, while guessing that metals alone are wetted gets 29. Most of the latter misses are cobalt's. Real growth needn't be in equilibrium, and no nitride or carbide was among those pairs. On twelve of their own faces, metals' layers, which should be zero, were within 0.04 eV of it (about 1% of their cohesive energies). The smallest cell can hold a layer that isn't stable. Growing a stack layer by layer can miss a lower one. ", "layers'_energies_over_the_bulk_metal_eV": {"layer 1": {"r²SCAN+rVV10": -0.75, "PBEsol": -0.71, "rev-vdW-DF2": -0.72, "RPBE": -0.68}, "layer 2": {"r²SCAN+rVV10": 0.01, "PBEsol": 0.0, "rev-vdW-DF2": -0.03, "RPBE": -0.03}, "layer 3": {"r²SCAN+rVV10": 0.05, "PBEsol": 0.04, "rev-vdW-DF2": 0.03, "RPBE": 0.02}}, "agreement_on_the_sign": {"layer 1": "all 4 methods agree", "layer 2": "too close to tell, as a value is within 0.04 eV of zero", "layer 3": "too close to tell, as a value is within 0.04 eV of zero"}, "first_layer's_change_of_the_surface_energy_J_per_m2": {"r²SCAN+rVV10": -1.71, "PBEsol": -1.65, "rev-vdW-DF2": -1.66, "RPBE": -1.54}, "first_layer's_binding_against_free_atoms_eV": {"r²SCAN+rVV10": 2.43, "PBEsol": 2.3, "rev-vdW-DF2": 1.83, "RPBE": 1.43}, "first_layer_buried_under_the_substrate's_top_layer_over_lying_on_it_eV": {"r²SCAN+rVV10": 1.35, "PBEsol": 1.3, "rev-vdW-DF2": 1.3, "RPBE": 1.28}, "free_atom's_unpaired_electrons": {"r²SCAN+rVV10": 0.0, "PBEsol": 0.0, "rev-vdW-DF2": 0.0, "RPBE": 0.0}, "bulk_metal_cohesive_energy_eV": {"r²SCAN+rVV10": 1.69, "PBEsol": 1.58, "rev-vdW-DF2": 1.1, "RPBE": 0.74}, "in_r²SCAN+rVV10": {"surface_cell_ang": [[2.722, 0.0], [1.815, 2.566]], "bulk_metal": "hcp, with a = 2.594 Å and c = 4.880 Å", "principal_strains_of_the_layers_percent": {"against its own hcp (0001)": [21.2, -1.1], "against bcc (110) at the same volume per atom": [3.0, 3.0]}, "clean_slab": {"work_function_eV": 4.72}, "with 1 layer": {"neighbours_beneath_from_the_first_layer_up": ["2 Mo at 2.66 Å, 1 Mo at 3.09 Å and 1 Mo at 3.10 Å, and straight above Mo at a depth of 4.33 Å"], "bader_charges_from_the_first_layer_up_e": [-0.09], "Hirshfeld_moments_from_the_first_layer_up_muB": [0.0], "work_function_eV": 4.47, "atoms_ang": ["Mo 0.000 0.000 2.000", "Mo 0.907 1.283 4.223", "Mo 0.000 0.000 6.447", "Mo 0.907 1.283 8.674", "Mo 0.000 0.000 10.897", "Mo 0.906 1.282 13.122", "Mo -0.001 -0.001 15.349", "Mo 0.906 1.281 17.530", "Zn 1.806 2.570 19.682"]}, "with 2 layers": {"neighbours_beneath_from_the_first_layer_up": ["2 Mo at 2.68 Å and 1 Mo at 2.99 Å", "1 Zn at 2.69 Å and 2 Zn at 2.73 Å"], "bader_charges_from_the_first_layer_up_e": [-0.08, -0.01], "Hirshfeld_moments_from_the_first_layer_up_muB": [0.0, 0.0], "work_function_eV": 4.55, "atoms_ang": ["Mo 0.000 0.000 2.000", "Mo 0.907 1.283 4.223", "Mo 0.000 0.000 6.447", "Mo 0.907 1.283 8.674", "Mo 0.000 0.001 10.895", "Mo 0.906 1.284 13.121", "Mo 0.000 0.000 15.343", "Mo 0.911 1.280 17.533", "Zn 1.682 2.659 19.698", "Zn 3.084 3.594 21.848"]}, "with 3 layers": {"neighbours_beneath_from_the_first_layer_up": ["2 Mo at 2.69 Å and 1 Mo at 2.96 Å", "1 Zn at 2.65 Å, 1 Zn at 2.68 Å and 1 Zn at 2.69 Å", "1 Zn at 2.67 Å, 1 Zn at 2.74 Å and 1 Zn at 2.75 Å, and straight above Zn at a depth of 4.25 Å"], "top_layer's_other_places_over_this_one_eV": {"1 Zn at 2.70 Å and 2 Zn at 2.76 Å": 0.01}, "bader_charges_from_the_first_layer_up_e": [-0.07, -0.02, 0.01], "Hirshfeld_moments_from_the_first_layer_up_muB": [0.0, 0.0, 0.0], "work_function_eV": 4.58, "atoms_ang": ["Mo 0.000 0.000 2.000", "Mo 0.907 1.283 4.223", "Mo 0.001 0.000 6.448", "Mo 0.910 1.283 8.675", "Mo 0.002 0.000 10.896", "Mo 0.909 1.285 13.122", "Mo 0.004 0.001 15.343", "Mo 0.915 1.282 17.536", "Zn 1.646 2.690 19.707", "Zn 3.041 3.631 21.801", "Zn 6.142 5.286 23.958"]}, "with the buried layer": {"top_atoms_ang": ["Mo 0.909 1.282 13.122", "Mo 0.008 -0.004 15.310", "Zn 0.720 1.416 17.507", "Mo 1.984 2.446 19.667"]}}, "run_times": ["r²SCAN+rVV10 relaxation of a bulk metal in the DFT code, 2 runs (1 to 2 atoms): 9 to 10 s each on 8 vCPUs (AMD EPYC).", "r²SCAN+rVV10 relaxation of a clean slab (8 atoms): 81 s on 16 vCPUs (AMD EPYC).", "r²SCAN+rVV10 relaxation of whole layers, with the search for lower states, in the DFT code, 12 runs (9 to 11 atoms): 233 to 372 s each on 8 vCPUs (AMD EPYC).", "r²SCAN+rVV10 relaxation of whole layers from a shifted start, with no symmetry, in the DFT code, 4 runs (9 to 11 atoms): 82 to 91 s each on 8 vCPUs (AMD EPYC).", "PBEsol relaxation of a bulk metal in the DFT code, 2 runs (1 to 2 atoms): 7 to 8 s each on 8 vCPUs (AMD EPYC).", "PBEsol relaxation of a clean slab (8 atoms): 17 s on 16 vCPUs (AMD EPYC).", "PBEsol relaxation of whole layers, with the search for lower states, in the DFT code, 4 runs (9 to 11 atoms): 131 to 147 s each on 8 vCPUs (AMD EPYC).", "PBEsol relaxation of whole layers from a shifted start, with no symmetry, in the DFT code, 4 runs (9 to 11 atoms): 44 to 55 s each on 8 vCPUs (AMD EPYC).", "rev-vdW-DF2 relaxation of a bulk metal in the DFT code, 2 runs (1 to 2 atoms): 7 to 12 s each on 8 vCPUs (AMD EPYC).", "rev-vdW-DF2 relaxation of a clean slab (8 atoms): 16 s on 16 vCPUs (AMD EPYC).", "rev-vdW-DF2 relaxation of whole layers, with the search for lower states, in the DFT code, 4 runs (9 to 11 atoms): 109 to 175 s each on 8 vCPUs (AMD EPYC, Intel Xeon).", "rev-vdW-DF2 relaxation of whole layers from a shifted start, with no symmetry, in the DFT code, 4 runs (9 to 11 atoms): 41 to 65 s each on 8 vCPUs (AMD EPYC).", "RPBE relaxation of a bulk metal in the DFT code, 2 runs (1 to 2 atoms): 7 to 8 s each on 8 vCPUs (AMD EPYC).", "RPBE relaxation of a clean slab (8 atoms): 15 s on 16 vCPUs (AMD EPYC).", "RPBE relaxation of whole layers, with the search for lower states, in the DFT code, 4 runs (9 to 11 atoms): 113 to 156 s each on 8 vCPUs (AMD EPYC).", "RPBE relaxation of whole layers from a shifted start, with no symmetry, in the DFT code, 4 runs (9 to 11 atoms): 67 to 90 s each on 8 vCPUs (AMD EPYC).", "r²SCAN+rVV10 single point of a clean slab, with the search for lower states, in the DFT code (8 atoms): 79 s on 16 vCPUs (AMD EPYC).", "r²SCAN+rVV10 states of a free atom in the DFT code (1 atoms): 23 s on 8 vCPUs (AMD EPYC).", "PBEsol single point of a clean slab, with the search for lower states, in the DFT code (8 atoms): 32 s on 16 vCPUs (AMD EPYC).", "PBEsol states of a free atom in the DFT code (1 atoms): 11 s on 8 vCPUs (AMD EPYC).", "rev-vdW-DF2 single point of a clean slab, with the search for lower states, in the DFT code (8 atoms): 39 s on 16 vCPUs (AMD EPYC).", "rev-vdW-DF2 states of a free atom in the DFT code (1 atoms): 14 s on 8 vCPUs (AMD EPYC).", "RPBE single point of a clean slab, with the search for lower states, in the DFT code (8 atoms): 37 s on 16 vCPUs (AMD EPYC).", "RPBE states of a free atom in the DFT code (1 atoms): 7 s on 8 vCPUs (AMD EPYC)."]}